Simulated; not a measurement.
{"series": "Thermal ALD from Ir(EtCp)(chd) and CH3OH", "what_changes": "the film or its face", "about": "These values are gathered from the members' own records, and the series may have further members that aren't given here. A pair of members is compared in the methods that have both. The methods disagree on it if two put it in opposite orders, each by more than any stated margin, and it's otherwise too close to tell if one is within that margin. Signs are counted likewise. A percentage is null where the mean size is within the margin. Agreement between methods doesn't show that they're right.", "quantities": [{"quantity": "the lowest temperature at which one dose of the precursor by itself leaves a C atom a nm² in broken ligands, in K", "methods_and_checks": ["Our own mean-field simulations of thermal ALD on one face of the film, every 25 °C from 50 to 650 °C, with rate constants from plane-wave DFT: rev-vdW-DF2's structures and vibrations, and each functional's single points. Doses are 10 Pa of the precursor for 2 s and 100 Pa of each co-reactant for 10 s. optB88-vdW is close kin to rev-vdW-DF2, and RPBE has no dispersion, which can give a molecule a false barrier to landing. The model has only the film's own surface and buries free carbon only where a quantity says so, so it can miss the decomposition that ends a real window. It assumes that by-products never return, so that an uphill cycle can run, that a dose of Si or B limits itself, and that just one layer of a compound film can react in a cycle, and mixes freely. It also assumes that H and a co-reactant's own species don't crowd the precursor's, though in DFT's layers they do. Many windows rest on that, so a note gives rev-vdW-DF2's value with shared crowding where it differs. Each cycle has its own list of steps, whose choice can change a carbon-bearing precursor's growth hundreds of times, and decide whether there is any. A full layer can jam, since a step's products need their whole size in it, which can give a false lack of growth. Growth can be very sensitive to those sizes: making one residue 7% smaller cut one cycle's a hundredfold, and giving fragments that differ only in H their own sizes, in place of one, moved some onsets by over 200 K, in several functionals alike. Growth counts as the film's where it's near its composition, the precursor doesn't go on depositing with its residues, and no one foreign solid stays favoured, with over one atom a nm² of its foreign elements on the face, through all the doses (in unlimited growth, the precursor's) of the last cycle, or of most of the last ones where they swing. One usually is after some dose, so a real film may be impure. Growth doesn't count as self-limited where a longer dose of the precursor, or of a co-reactant with Al or Zn, was found to raise the deposit steeply, to several layers. All four functionals put every checked deposition from a halide, a carbonyl or RuO4 too far uphill, by about half of its enthalpy's mean size, so a lack of growth, or etching, may be false even where they agree. This model missed our pass mark against published processes (70% of each outcome right, and temperatures within 50 K, better than guessing their median and 75% in order). So did an earlier version, whose cases guided its changes. It ran at its own doses, on flat faces, and is fitted to no case, but wasn't built blind to any. Growth counted, self-limited or not, at any temperature that the paper tried, unless one foreign solid stayed favoured. The figures are rev-vdW-DF2's. Its new cases are too few for a pass. Of 6 processes that grew the metal, it grew it in 3, but all of those are just old cases with one more dose. In 6 that grew an oxide or a nitride, it grew no metal, but nothing else either. For 7 precursors, its temperatures of decomposition were a mean 219 K from the published ones (42% of the absolute temperature; +162 K with its sign), or 120 K (23%; +40 K) if their carbon can become graphite, against 85 K for guessing their median. Many of the published ones are only upper bounds, and one is disputed. On the old cases, which are no test of the changes, it grew the metal in 19 of the 24 that did (RPBE in 4, and rev-vdW-DF2 in 2 if every adsorbate crowds every other), and wrongly in 3 of the 11 that didn't. It was off by 78 K (16%; +58 K) in 18 lowest reported temperatures of growth, against 47 K for guessing, and by 267 K (50%; +255 K) in 8 of decomposition, or 126 K (24%; +37 K) with graphite, against 86 K. Temperatures outside 50 to 650 °C count as those ends, and without graphite 9 of the 15 precursors didn't decompose below 650 °C. Most of the processes that grew the metal burn the ligands of Ru, Rh or Ir, and none confirms the model's growth from a chloride, or of a silicide or an aluminide. The model also missed our pass mark on published processes for Co, Cu, Ni, Pt, W and four nitrides, with no silicide or aluminide among them. They were listed beforehand, but the model was then changed after runs on closely related cycles, and a few weren't calculated. In rev-vdW-DF2 it grew the metal in 13 of 15 that did (7 if every adsorbate crowds every other, and 4 in RPBE), though two of those were only a Cu precursor's own decomposition. The count stayed at 13 until more of nitrogen's steps were added, which made it 14, but that came after these results had been seen, so the gain is no test. It grew the metal in just 2 of 12 more that had been set aside as poorer tests. It grew a conducting nitride in 2 of 10 that did, and only from 450 °C. Of 28 that gave an oxide, another nitride or nothing, it wrongly grew the conductor in 11 (4 with that crowding), and nothing in 14. With O₂ or O₃ as the only co-reactant, all 12 processes of Co, Cu, Ni and W really gave oxides, but it gave the metal in 7. It was off by a mean 122 K (23% of the absolute temperature; +89 K with its sign) in 11 lowest reported temperatures of growth, most of all on the nitrides, against 79 K for guessing their median. In 11 temperatures of decomposition, many only bounds and none on Cu or Ni, it was off by 264 K (51%; +264 K), or 135 K (26%; +84 K) with graphite, against 66 K. Those figures count as 650 °C the 2 that didn't grow below that, and the 7 that didn't decompose (1 with graphite)."], "members": [{"member": "Ir(100)", "note": "None up to 923 K in RPBE. Perhaps lower in rev-vdW-DF2, r²SCAN+rVV10 and optB88-vdW. The precursor's carbon has no sink in the model's main runs, so any that stays shuts the face, and limits the growth by assumption. A lack of deposition by the precursor alone, or a window's upper end, is therefore no sign that it's stable. In the other limit, if its carbon can also become graphite with no barrier, which may be too easy, the precursor alone first goes on depositing at 300 °C in rev-vdW-DF2. Only bare C atoms and chains become graphite, so any other fragments can jam the face, and delay that by over 100 K.", "rev-vdW-DF2": 323.0, "r²SCAN+rVV10": 323.0, "optB88-vdW": 323.0}, {"member": "Ir(111)", "note": "None up to 923 K in RPBE. Perhaps lower in rev-vdW-DF2, r²SCAN+rVV10 and optB88-vdW. The precursor's carbon has no sink in the model's main runs, so any that stays shuts the face, and limits the growth by assumption. A lack of deposition by the precursor alone, or a window's upper end, is therefore no sign that it's stable. In the other limit, if its carbon can also become graphite with no barrier, which may be too easy, the precursor alone first goes on depositing at 350 °C in rev-vdW-DF2. Only bare C atoms and chains become graphite, so any other fragments can jam the face, and delay that by over 100 K.", "rev-vdW-DF2": 323.0, "r²SCAN+rVV10": 323.0, "optB88-vdW": 323.0}, {"member": "Ir(211)", "note": "Perhaps lower in rev-vdW-DF2, r²SCAN+rVV10, optB88-vdW and RPBE. At 575 °C in r²SCAN+rVV10 the deposit rises in step with the precursor's dose, though the precursor alone deposits almost nothing. That run has only the shared steps, and may crowd the precursor's own O, N or Si differently, so either result may be false. In the model all sites are alike, and each fragment and top has the best place that was found, so on this face every site can act as the step's edge, and the terraces have no paths of their own. As the precursor lands, a ligand already lets go of much of its hold on the metal, so its binding includes that, and its first barriers aren't those of the whole molecule. Whether a search finds such a form is partly chance, and can make similar precursors' binding differ by over 2 eV. The precursor's carbon has no sink in the model's main runs, so any that stays shuts the face, and limits the growth by assumption. A lack of deposition by the precursor alone, or a window's upper end, is therefore no sign that it's stable. In the other limit, if its carbon can also become graphite with no barrier, which may be too easy, the precursor alone first goes on depositing at 50 °C in rev-vdW-DF2. Only bare C atoms and chains become graphite, so any other fragments can jam the face, and delay that by over 100 K.", "rev-vdW-DF2": 323.0, "r²SCAN+rVV10": 323.0, "optB88-vdW": 323.0, "RPBE": 323.0}], "agreement": {"margin": 25.0, "all methods but RPBE": {"on_each_member's_sign": {"agree": 3, "disagree": 0}, "on_each_pair's_order": {"agree": 0, "disagree": 0, "too_close_to_tell": 3}}, "all methods": {"on_each_member's_sign": {"agree": 3, "disagree": 0}, "on_each_pair's_order": {"agree": 0, "disagree": 0, "too_close_to_tell": 3}}, "r²SCAN+rVV10 against rev-vdW-DF2": {"on_each_member's_sign": {"agree": 3, "disagree": 0}, "on_each_pair's_order": {"agree": 0, "disagree": 0, "too_close_to_tell": 3}, "mean_difference": 0.0, "mean_absolute_difference_as_percent_of_the_mean_size": 0.0, "mean_absolute_difference_in_changes_between_members_as_percent_of_their_mean_size": null}, "optB88-vdW against rev-vdW-DF2": {"on_each_member's_sign": {"agree": 3, "disagree": 0}, "on_each_pair's_order": {"agree": 0, "disagree": 0, "too_close_to_tell": 3}, "mean_difference": 0.0, "mean_absolute_difference_as_percent_of_the_mean_size": 0.0, "mean_absolute_difference_in_changes_between_members_as_percent_of_their_mean_size": null}}}, {"quantity": "the lowest temperature at which the precursor by itself goes on depositing if its carbon can also become graphite with no barrier, in K", "methods_and_checks": ["Our own mean-field simulations of thermal ALD on one face of the film, every 25 °C from 50 to 650 °C, with rate constants from plane-wave DFT: rev-vdW-DF2's structures and vibrations, and each functional's single points. Doses are 10 Pa of the precursor for 2 s and 100 Pa of each co-reactant for 10 s. optB88-vdW is close kin to rev-vdW-DF2, and RPBE has no dispersion, which can give a molecule a false barrier to landing. The model has only the film's own surface and buries free carbon only where a quantity says so, so it can miss the decomposition that ends a real window. It assumes that by-products never return, so that an uphill cycle can run, that a dose of Si or B limits itself, and that just one layer of a compound film can react in a cycle, and mixes freely. It also assumes that H and a co-reactant's own species don't crowd the precursor's, though in DFT's layers they do. Many windows rest on that, so a note gives rev-vdW-DF2's value with shared crowding where it differs. Each cycle has its own list of steps, whose choice can change a carbon-bearing precursor's growth hundreds of times, and decide whether there is any. A full layer can jam, since a step's products need their whole size in it, which can give a false lack of growth. Growth can be very sensitive to those sizes: making one residue 7% smaller cut one cycle's a hundredfold, and giving fragments that differ only in H their own sizes, in place of one, moved some onsets by over 200 K, in several functionals alike. Growth counts as the film's where it's near its composition, the precursor doesn't go on depositing with its residues, and no one foreign solid stays favoured, with over one atom a nm² of its foreign elements on the face, through all the doses (in unlimited growth, the precursor's) of the last cycle, or of most of the last ones where they swing. One usually is after some dose, so a real film may be impure. Growth doesn't count as self-limited where a longer dose of the precursor, or of a co-reactant with Al or Zn, was found to raise the deposit steeply, to several layers. All four functionals put every checked deposition from a halide, a carbonyl or RuO4 too far uphill, by about half of its enthalpy's mean size, so a lack of growth, or etching, may be false even where they agree. This model missed our pass mark against published processes (70% of each outcome right, and temperatures within 50 K, better than guessing their median and 75% in order). So did an earlier version, whose cases guided its changes. It ran at its own doses, on flat faces, and is fitted to no case, but wasn't built blind to any. Growth counted, self-limited or not, at any temperature that the paper tried, unless one foreign solid stayed favoured. The figures are rev-vdW-DF2's. Its new cases are too few for a pass. Of 6 processes that grew the metal, it grew it in 3, but all of those are just old cases with one more dose. In 6 that grew an oxide or a nitride, it grew no metal, but nothing else either. For 7 precursors, its temperatures of decomposition were a mean 219 K from the published ones (42% of the absolute temperature; +162 K with its sign), or 120 K (23%; +40 K) if their carbon can become graphite, against 85 K for guessing their median. Many of the published ones are only upper bounds, and one is disputed. On the old cases, which are no test of the changes, it grew the metal in 19 of the 24 that did (RPBE in 4, and rev-vdW-DF2 in 2 if every adsorbate crowds every other), and wrongly in 3 of the 11 that didn't. It was off by 78 K (16%; +58 K) in 18 lowest reported temperatures of growth, against 47 K for guessing, and by 267 K (50%; +255 K) in 8 of decomposition, or 126 K (24%; +37 K) with graphite, against 86 K. Temperatures outside 50 to 650 °C count as those ends, and without graphite 9 of the 15 precursors didn't decompose below 650 °C. Most of the processes that grew the metal burn the ligands of Ru, Rh or Ir, and none confirms the model's growth from a chloride, or of a silicide or an aluminide. The model also missed our pass mark on published processes for Co, Cu, Ni, Pt, W and four nitrides, with no silicide or aluminide among them. They were listed beforehand, but the model was then changed after runs on closely related cycles, and a few weren't calculated. In rev-vdW-DF2 it grew the metal in 13 of 15 that did (7 if every adsorbate crowds every other, and 4 in RPBE), though two of those were only a Cu precursor's own decomposition. The count stayed at 13 until more of nitrogen's steps were added, which made it 14, but that came after these results had been seen, so the gain is no test. It grew the metal in just 2 of 12 more that had been set aside as poorer tests. It grew a conducting nitride in 2 of 10 that did, and only from 450 °C. Of 28 that gave an oxide, another nitride or nothing, it wrongly grew the conductor in 11 (4 with that crowding), and nothing in 14. With O₂ or O₃ as the only co-reactant, all 12 processes of Co, Cu, Ni and W really gave oxides, but it gave the metal in 7. It was off by a mean 122 K (23% of the absolute temperature; +89 K with its sign) in 11 lowest reported temperatures of growth, most of all on the nitrides, against 79 K for guessing their median. In 11 temperatures of decomposition, many only bounds and none on Cu or Ni, it was off by 264 K (51%; +264 K), or 135 K (26%; +84 K) with graphite, against 66 K. Those figures count as 650 °C the 2 that didn't grow below that, and the 7 that didn't decompose (1 with graphite)."], "members": [{"member": "Ir(100)", "note": "No temperature can be given in RPBE. The precursor's carbon has no sink in the model's main runs, so any that stays shuts the face, and limits the growth by assumption. A lack of deposition by the precursor alone, or a window's upper end, is therefore no sign that it's stable. In the other limit, if its carbon can also become graphite with no barrier, which may be too easy, the precursor alone first goes on depositing at 300 °C in rev-vdW-DF2. Only bare C atoms and chains become graphite, so any other fragments can jam the face, and delay that by over 100 K.", "rev-vdW-DF2": 573.0, "r²SCAN+rVV10": 623.0, "optB88-vdW": 573.0}, {"member": "Ir(111)", "note": "No temperature can be given in RPBE. The precursor's carbon has no sink in the model's main runs, so any that stays shuts the face, and limits the growth by assumption. A lack of deposition by the precursor alone, or a window's upper end, is therefore no sign that it's stable. In the other limit, if its carbon can also become graphite with no barrier, which may be too easy, the precursor alone first goes on depositing at 350 °C in rev-vdW-DF2. Only bare C atoms and chains become graphite, so any other fragments can jam the face, and delay that by over 100 K.", "rev-vdW-DF2": 623.0, "r²SCAN+rVV10": 673.0, "optB88-vdW": 623.0}, {"member": "Ir(211)", "note": "Perhaps lower in rev-vdW-DF2 and optB88-vdW. At 575 °C in r²SCAN+rVV10 the deposit rises in step with the precursor's dose, though the precursor alone deposits almost nothing. That run has only the shared steps, and may crowd the precursor's own O, N or Si differently, so either result may be false. In the model all sites are alike, and each fragment and top has the best place that was found, so on this face every site can act as the step's edge, and the terraces have no paths of their own. As the precursor lands, a ligand already lets go of much of its hold on the metal, so its binding includes that, and its first barriers aren't those of the whole molecule. Whether a search finds such a form is partly chance, and can make similar precursors' binding differ by over 2 eV. The precursor's carbon has no sink in the model's main runs, so any that stays shuts the face, and limits the growth by assumption. A lack of deposition by the precursor alone, or a window's upper end, is therefore no sign that it's stable. In the other limit, if its carbon can also become graphite with no barrier, which may be too easy, the precursor alone first goes on depositing at 50 °C in rev-vdW-DF2. Only bare C atoms and chains become graphite, so any other fragments can jam the face, and delay that by over 100 K.", "rev-vdW-DF2": 323.0, "r²SCAN+rVV10": 748.0, "optB88-vdW": 323.0, "RPBE": 398.0}], "agreement": {"margin": 25.0, "all methods but RPBE": {"on_each_member's_sign": {"agree": 3, "disagree": 0}, "on_each_pair's_order": {"agree": 1, "disagree": 2}}, "all methods": {"on_each_member's_sign": {"agree": 3, "disagree": 0}, "on_each_pair's_order": {"agree": 1, "disagree": 2}}, "r²SCAN+rVV10 against rev-vdW-DF2": {"on_each_member's_sign": {"agree": 3, "disagree": 0}, "on_each_pair's_order": {"agree": 1, "disagree": 2}, "mean_difference": 175.0, "mean_absolute_difference_as_percent_of_the_mean_size": 34.6, "mean_absolute_difference_in_changes_between_members_as_percent_of_their_mean_size": 125.0}, "optB88-vdW against rev-vdW-DF2": {"on_each_member's_sign": {"agree": 3, "disagree": 0}, "on_each_pair's_order": {"agree": 3, "disagree": 0}, "mean_difference": 0.0, "mean_absolute_difference_as_percent_of_the_mean_size": 0.0, "mean_absolute_difference_in_changes_between_members_as_percent_of_their_mean_size": 0.0}}}, {"quantity": "the width of the film's window of self-limited growth up to 400 °C, in K (25 for each temperature in it)", "methods_and_checks": ["Our own mean-field simulations of thermal ALD on one face of the film, every 25 °C from 50 to 650 °C, with rate constants from plane-wave DFT: rev-vdW-DF2's structures and vibrations, and each functional's single points. Doses are 10 Pa of the precursor for 2 s and 100 Pa of each co-reactant for 10 s. optB88-vdW is close kin to rev-vdW-DF2, and RPBE has no dispersion, which can give a molecule a false barrier to landing. The model has only the film's own surface and buries free carbon only where a quantity says so, so it can miss the decomposition that ends a real window. It assumes that by-products never return, so that an uphill cycle can run, that a dose of Si or B limits itself, and that just one layer of a compound film can react in a cycle, and mixes freely. It also assumes that H and a co-reactant's own species don't crowd the precursor's, though in DFT's layers they do. Many windows rest on that, so a note gives rev-vdW-DF2's value with shared crowding where it differs. Each cycle has its own list of steps, whose choice can change a carbon-bearing precursor's growth hundreds of times, and decide whether there is any. A full layer can jam, since a step's products need their whole size in it, which can give a false lack of growth. Growth can be very sensitive to those sizes: making one residue 7% smaller cut one cycle's a hundredfold, and giving fragments that differ only in H their own sizes, in place of one, moved some onsets by over 200 K, in several functionals alike. Growth counts as the film's where it's near its composition, the precursor doesn't go on depositing with its residues, and no one foreign solid stays favoured, with over one atom a nm² of its foreign elements on the face, through all the doses (in unlimited growth, the precursor's) of the last cycle, or of most of the last ones where they swing. One usually is after some dose, so a real film may be impure. Growth doesn't count as self-limited where a longer dose of the precursor, or of a co-reactant with Al or Zn, was found to raise the deposit steeply, to several layers. All four functionals put every checked deposition from a halide, a carbonyl or RuO4 too far uphill, by about half of its enthalpy's mean size, so a lack of growth, or etching, may be false even where they agree. This model missed our pass mark against published processes (70% of each outcome right, and temperatures within 50 K, better than guessing their median and 75% in order). So did an earlier version, whose cases guided its changes. It ran at its own doses, on flat faces, and is fitted to no case, but wasn't built blind to any. Growth counted, self-limited or not, at any temperature that the paper tried, unless one foreign solid stayed favoured. The figures are rev-vdW-DF2's. Its new cases are too few for a pass. Of 6 processes that grew the metal, it grew it in 3, but all of those are just old cases with one more dose. In 6 that grew an oxide or a nitride, it grew no metal, but nothing else either. For 7 precursors, its temperatures of decomposition were a mean 219 K from the published ones (42% of the absolute temperature; +162 K with its sign), or 120 K (23%; +40 K) if their carbon can become graphite, against 85 K for guessing their median. Many of the published ones are only upper bounds, and one is disputed. On the old cases, which are no test of the changes, it grew the metal in 19 of the 24 that did (RPBE in 4, and rev-vdW-DF2 in 2 if every adsorbate crowds every other), and wrongly in 3 of the 11 that didn't. It was off by 78 K (16%; +58 K) in 18 lowest reported temperatures of growth, against 47 K for guessing, and by 267 K (50%; +255 K) in 8 of decomposition, or 126 K (24%; +37 K) with graphite, against 86 K. Temperatures outside 50 to 650 °C count as those ends, and without graphite 9 of the 15 precursors didn't decompose below 650 °C. Most of the processes that grew the metal burn the ligands of Ru, Rh or Ir, and none confirms the model's growth from a chloride, or of a silicide or an aluminide. The model also missed our pass mark on published processes for Co, Cu, Ni, Pt, W and four nitrides, with no silicide or aluminide among them. They were listed beforehand, but the model was then changed after runs on closely related cycles, and a few weren't calculated. In rev-vdW-DF2 it grew the metal in 13 of 15 that did (7 if every adsorbate crowds every other, and 4 in RPBE), though two of those were only a Cu precursor's own decomposition. The count stayed at 13 until more of nitrogen's steps were added, which made it 14, but that came after these results had been seen, so the gain is no test. It grew the metal in just 2 of 12 more that had been set aside as poorer tests. It grew a conducting nitride in 2 of 10 that did, and only from 450 °C. Of 28 that gave an oxide, another nitride or nothing, it wrongly grew the conductor in 11 (4 with that crowding), and nothing in 14. With O₂ or O₃ as the only co-reactant, all 12 processes of Co, Cu, Ni and W really gave oxides, but it gave the metal in 7. It was off by a mean 122 K (23% of the absolute temperature; +89 K with its sign) in 11 lowest reported temperatures of growth, most of all on the nitrides, against 79 K for guessing their median. In 11 temperatures of decomposition, many only bounds and none on Cu or Ni, it was off by 264 K (51%; +264 K), or 135 K (26%; +84 K) with graphite, against 66 K. Those figures count as 650 °C the 2 that didn't grow below that, and the 7 that didn't decompose (1 with graphite)."], "members": [{"member": "Ir(100)", "note": "The precursor's carbon has no sink in the model's main runs, so any that stays shuts the face, and limits the growth by assumption. A lack of deposition by the precursor alone, or a window's upper end, is therefore no sign that it's stable. In the other limit, if its carbon can also become graphite with no barrier, which may be too easy, the precursor alone first goes on depositing at 300 °C in rev-vdW-DF2. Only bare C atoms and chains become graphite, so any other fragments can jam the face, and delay that by over 100 K.", "rev-vdW-DF2": 0.0, "r²SCAN+rVV10": 0.0, "optB88-vdW": 0.0, "RPBE": 0.0}, {"member": "Ir(111)", "note": "The precursor's carbon has no sink in the model's main runs, so any that stays shuts the face, and limits the growth by assumption. A lack of deposition by the precursor alone, or a window's upper end, is therefore no sign that it's stable. In the other limit, if its carbon can also become graphite with no barrier, which may be too easy, the precursor alone first goes on depositing at 350 °C in rev-vdW-DF2. Only bare C atoms and chains become graphite, so any other fragments can jam the face, and delay that by over 100 K.", "rev-vdW-DF2": 0.0, "r²SCAN+rVV10": 0.0, "optB88-vdW": 0.0, "RPBE": 0.0}, {"member": "Ir(211)", "note": "At 575 °C in r²SCAN+rVV10 the deposit rises in step with the precursor's dose, though the precursor alone deposits almost nothing. That run has only the shared steps, and may crowd the precursor's own O, N or Si differently, so either result may be false. In the model all sites are alike, and each fragment and top has the best place that was found, so on this face every site can act as the step's edge, and the terraces have no paths of their own. As the precursor lands, a ligand already lets go of much of its hold on the metal, so its binding includes that, and its first barriers aren't those of the whole molecule. Whether a search finds such a form is partly chance, and can make similar precursors' binding differ by over 2 eV. The precursor's carbon has no sink in the model's main runs, so any that stays shuts the face, and limits the growth by assumption. A lack of deposition by the precursor alone, or a window's upper end, is therefore no sign that it's stable. In the other limit, if its carbon can also become graphite with no barrier, which may be too easy, the precursor alone first goes on depositing at 50 °C in rev-vdW-DF2. Only bare C atoms and chains become graphite, so any other fragments can jam the face, and delay that by over 100 K. Growth counts as self-limited at 575 and 625 to 650 °C in rev-vdW-DF2; 500 and 600 to 650 °C in r²SCAN+rVV10; 450 °C in optB88-vdW; 575 to 650 °C in RPBE, though it's unlimited at a lower temperature. Only thresholds tell the two apart, so it may still rise in step with the dose. ", "rev-vdW-DF2": 0.0, "r²SCAN+rVV10": 0.0, "optB88-vdW": 0.0, "RPBE": 0.0}], "agreement": {"margin": 25.0, "all methods but RPBE": {"on_each_member's_sign": {"agree": 0, "disagree": 0, "too_close_to_tell": 3}, "on_each_pair's_order": {"agree": 0, "disagree": 0, "too_close_to_tell": 3}}, "all methods": {"on_each_member's_sign": {"agree": 0, "disagree": 0, "too_close_to_tell": 3}, "on_each_pair's_order": {"agree": 0, "disagree": 0, "too_close_to_tell": 3}}, "r²SCAN+rVV10 against rev-vdW-DF2": {"on_each_member's_sign": {"agree": 0, "disagree": 0, "too_close_to_tell": 3}, "on_each_pair's_order": {"agree": 0, "disagree": 0, "too_close_to_tell": 3}, "mean_difference": 0.0, "mean_absolute_difference_as_percent_of_the_mean_size": null, "mean_absolute_difference_in_changes_between_members_as_percent_of_their_mean_size": null}, "optB88-vdW against rev-vdW-DF2": {"on_each_member's_sign": {"agree": 0, "disagree": 0, "too_close_to_tell": 3}, "on_each_pair's_order": {"agree": 0, "disagree": 0, "too_close_to_tell": 3}, "mean_difference": 0.0, "mean_absolute_difference_as_percent_of_the_mean_size": null, "mean_absolute_difference_in_changes_between_members_as_percent_of_their_mean_size": null}, "RPBE against rev-vdW-DF2": {"on_each_member's_sign": {"agree": 0, "disagree": 0, "too_close_to_tell": 3}, "on_each_pair's_order": {"agree": 0, "disagree": 0, "too_close_to_tell": 3}, "mean_difference": 0.0, "mean_absolute_difference_as_percent_of_the_mean_size": null, "mean_absolute_difference_in_changes_between_members_as_percent_of_their_mean_size": null}}}]}